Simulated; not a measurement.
{"formula": "Ta8Nb21", "space_group": "I4/m", "property": "plasma frequency and Fermi velocity", "method": {"name": "r²SCAN", "program": "The DFT code and BoltzTraP2 26.3.1", "known_error": "In our tests on 28 metals, its plasma frequencies missed the measured ones by 13% in the median and were mostly too high, most of all in the magnets Fe and FeSn, at 1.7 and 2.6 times the measured."}, "caution": "Some of these results are doubtful; see the notes after them.", "values": {"plasma_frequency_eV": null, "rms_fermi_velocity_1e5_m_per_s": null, "resistivity_times_mean_free_path_1e-16_ohm_m2": null}, "structure": {"cell": {"a": 17.813, "c": 3.295}, "sites": [["Ta", "8h", 0.104, 0.241, 0], ["Ta", "8h", 0.3804, 0.5517, 0], ["Nb", "2a", 0, 0, 0], ["Nb", "8h", 0.0348, 0.4133, 0], ["Nb", "8h", 0.0688, 0.8266, 0], ["Nb", "8h", 0.1372, 0.6554, 0], ["Nb", "8h", 0.2074, 0.4838, 0], ["Nb", "8h", 0.2753, 0.3104, 0]], "relaxed_in": "r²SCAN", "starting_structure": "a guess, made by putting other elements into another crystal's structure, and relaxing or resizing it with learned potentials"}, "ground_state": {"method": "r²SCAN", "program": "dft", "energy_above_hull_meV_per_atom": 2, "magnetic_order": "none"}, "notes_on_the_results": {"notes": ["The sums over the Fermi surface are at 300 K, without spin–orbit coupling. The plasma frequency is Drude's, unscreened. All electrons are taken to have one mean free path λ, which isn't calculated. Correlations that make electrons heavier are left out. The figures below failed a check, so they are only a guide, and aren't given as values.", "The plasma frequency is 5.80 eV in the ab plane and 7.56 along c, with a root mean square of 6.44. The root-mean-square velocity is 4.62 × 10⁵ m/s. On their own k-mesh, these sums have 1.34 states per eV and atom at the Fermi level.", "The resistivity times λ is 7.35 × 10⁻¹⁶ Ω m² in the ab plane and 4.18 along c, with a harmonic mean of 5.86.", "These figures aren't quite converged: between the two densest k-meshes that were used, the lowest, the middle and the highest plasma frequency differ by 0.47, 0.47 and 0.11 eV, and their root mean square by 5%.", "These figures fail our check of the slopes at some points, where the interpolated ones are about 8% too shallow."]}, "run_times": {"this_property": ["r²SCAN single point with band energies, 37 runs (29 atoms, 96 k-points): from 20 s (bands at 24 k-points) to 4.5 min (bands at 504 k-points) on 16 vCPUs, summing to 95 min.", "BoltzTraP2, band interpolation and Boltzmann transport, 6 runs (29 atoms): from 6 s (37 bands, 156 irreducible k-points) to 67 s (37 bands, 3,139 irreducible k-points) on 4 vCPUs (AMD EPYC), summing to 1.9 min.", "BoltzTraP2, band interpolation and Boltzmann transport (29 atoms, 37 bands, 8,570 irreducible k-points): 4.5 min on 32 vCPUs (AMD EPYC).", "Together these used 28 vCPU-hours."]}}